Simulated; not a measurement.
{"reaction": "W(CH3)6 + Si2H6 → WH(CH3)5 + CH3SiH2SiH3", "what": "Exchange of ligands in the gas: CH3 on W changes places with H on the Si of Si2H6.", "about": "One reaction of two uncharged molecules in the gas. The first is a precursor for atomic layer or chemical vapour deposition, a fragment of one or the product of its earlier exchanges, and the other a co-reactant, etchant, by-product or radical that it may meet. Such reactions run where doses overlap, and are only analogues of those on a surface. The reaction was listed by rule, so the same pair may react faster in another way, and its molecules may never have been made. Each is taken as a monomer, though some, such as BH3 and many of Al's, dimerise. Formulas show which atoms are joined, and no multiple bonds.", "method": {"program": "PySCF 2.15.1, in Gaussian basis sets with density fitting. Elements beyond Kr have scalar-relativistic core potentials, and lighter ones no relativity.", "search": "The learned potential OrbMol-v2 searched each molecule's shapes, conformers and spins. It sought the path from random guesses with the bonds half made, and by drawing the free molecules together, and followed each saddle down on both sides. Isomers of one complex are taken to interconvert freely.", "structures": "The lowest few forms of each molecule and the lowest path's saddles were relaxed in ωB97X-D3(BJ), in def2-TZVP with def2-SVP on C and H. So were that path's intermediates, and the reactants' complex and the deepest one where the potential binds them by over 34 kJ/mol, in one whole spin. That functional also gave the harmonic vibrations (by finite differences), the dipoles, the Mayer bond orders and the Hirshfeld charges, whose free atoms are spherical, spin-restricted Hartree–Fock ones.", "energies": "Single points on those structures in def2-TZVPD, with no counterpoise correction. ωB97M-V is the main method, and each molecule has the spin that is lowest in it. Open shells are unrestricted, and so is a singlet saddle, pair's complex or molecule with a partly filled d shell, where ωB97X-D3(BJ) finds that lower. Those states were tested for stability only in that functional, from which the others start. The d⁰ molecules of Cr, Ru and Os were tested too, unless a doubt says otherwise, but are taken as open shells only where all four functionals prefer that by 8 kJ/mol or more, since exact exchange favours it. Other singlet molecules are restricted and untested. r²SCAN has no exact exchange, and usually puts barriers too low. Spin–orbit coupling is left out, but for the levels of free O, OH and halogen atoms, which are from separate first-order PBE0 runs in our DFT code.", "CCSD(T)": "On restricted Hartree–Fock orbitals with a frozen core, in def2-TZVPP, plus MP2's change on going to def2-QZVPP. It isn't extrapolated to a complete basis. Transition metals' outer s and p shells, and the d shells of Ga to Br and In to I, are correlated in these valence bases with no counterpoise correction, which overbinds their saddles and complexes (by up to 26 kJ/mol, or 39%, in a few tests in MP2).", "thermal_terms": "Ideal gases at 1 bar, of rigid rotors with unscaled harmonic vibrations, each in one conformer. The entropy of modes under about 100 cm⁻¹ is damped by Grimme's formula. All the methods share these terms.", "rates": "Transition-state theory from the free reactants over each saddle, with Eckart's tunnelling. That is in series with their meeting, as hard spheres 5 Å across, and with the products' parting, by detailed balance with such a meeting (or for a single product, with its falling apart at kT/h). They're forward rates, in the limit of high pressure, with any complex in a steady state. An error of 10 kJ/mol changes one eightfold at 300 °C. The shared entropies' error can be tenfold too, and isn't in the spread."}, "known_errors": ["Against measurements on small molecules, ωB97M-V missed three of our five marks. Its reaction enthalpies are off by 7 kJ/mol on average (8%) in 27 cases with no transition metal, which passed, and by 20 (24%) in 14 with one, which missed. Its 16 rates of abstraction are off threefold on average, which passed. Its 12 other rates are off twentyfold, and their changes between like cases by 106%, which missed. The worst are its only two of transition metals: Ti(NMe2)4 with NH3 is ten million times too slow, for no known reason, and Fe(CO)4 with H2, which changes spin, 20,000 times too fast. Its 20 activation energies are off by 7 kJ/mol (42%), which missed. In that order CCSD(T), which lacks that Ti case, is off by 6%, 16%, elevenfold, eightfold and 21%. Four more cases have no calculated rate. Nearly all the rates are of silanes and germanes, and none is of Mo, W, Ru, Rh or Ir, nor of an exchange between centres, a silylation, an addition to an oxo or a transfer of O.", "In 47 random cases with a rate, most of them small, a separate search from other random starts gave one over ten times higher in 1 (2%), by 300,000 times, and over ten times lower in 2.", "DFT refines only the potential's lowest saddle for a stage, unless that fails. "], "molecules": {"W(CH3)6": {"spin": "singlet", "reacting_bonds": ["W–C 2.13 Å, order 1.09"], "charges_e": ["W +0.64"], "dipole_D": 1.19, "symmetry_number": 3}, "Si2H6": {"spin": "singlet", "reacting_bonds": ["Si–H 1.49 Å, order 0.95"], "charges_e": ["Si +0.20"], "dipole_D": 0.0, "symmetry_number": 6}, "WH(CH3)5": {"spin": "singlet", "reacting_bonds": ["W–H 1.68 Å, order 0.91"], "charges_e": ["W +0.58"], "dipole_D": 1.57, "symmetry_number": 1}, "CH3SiH2SiH3": {"spin": "singlet", "reacting_bonds": ["Si–C 1.88 Å, order 1.11"], "charges_e": ["Si +0.23"], "dipole_D": 0.92, "symmetry_number": 1}}, "reaction_enthalpy_at_298_K_kJ_mol": {"ωB97M-V": -41.9, "PW6B95-D3(BJ)": -41.7, "PBE0-D3(BJ)": -48.2, "r²SCAN-D4": -44.0, "CCSD(T)": -38.1, "range": "10.1 kJ/mol, 24% of their mean size", "signs": "agree"}, "of_which_zero_point_kJ_mol": 0.8, "reaction_entropy_at_298_K_J_mol_K": 32.2, "ωB97M-V_reaction_free_energy_at_1_bar_kJ_mol": {"100 °C": -53.7, "200 °C": -56.6, "300 °C": -59.3, "400 °C": -62.0}, "paths": [{"whole_spin": "singlet", "tries": 128, "path": "The lowest found. A lower one may exist.", "stages": [{"imaginary_mode_cm-1": "137i", "enthalpy_over_the_free_reactants_at_298_K_kJ_mol": {"ωB97M-V": 56.7, "PW6B95-D3(BJ)": 46.5, "PBE0-D3(BJ)": 46.9, "r²SCAN-D4": 54.9, "range": "10.2 kJ/mol, 20% of their mean size", "signs": "agree"}, "of_which_zero_point_kJ_mol": 16.8, "entropy_at_298_K_J_mol_K": -198.1, "parting": ["W–C 2.57 Å, order 0.36", "Si–H 1.79 Å, order 0.24"], "forming": ["W–H 1.71 Å, order 0.64", "Si–C 2.00 Å, order 0.81"], "other_bonds_between_the_two": ["W–Si 2.95 Å, order 0.31"], "charge_on_the_first_reactants_atoms_e": 0.1, "structure_Å": "W 0.00 0.00 0.00; C 0.25 -0.50 -2.08; H 0.33 0.41 -2.69; H -0.52 -1.15 -2.51; H 1.22 -1.02 -2.14; C 1.71 1.17 -0.55; H 1.44 2.00 -1.22; H 2.10 1.60 0.39; H 2.52 0.59 -1.03; C -0.70 1.84 0.87; H 0.03 2.06 1.67; H -0.61 2.64 0.11; H -1.71 1.87 1.30; C -1.42 -0.77 2.00; H -0.58 -0.10 2.26; H -2.34 -0.19 2.18; H -1.32 -1.54 2.78; C -2.03 0.21 -0.83; H -2.84 0.38 -0.10; H -2.36 -0.55 -1.55; H -1.90 1.16 -1.39; C 1.29 -1.27 1.11; H 2.02 -1.63 0.37; H 1.84 -0.61 1.81; H 0.90 -2.14 1.67; Si -1.87 -2.19 0.66; H -0.51 -1.60 -0.34; H -1.05 -3.34 1.12; H -2.25 -2.48 -0.76; Si -4.00 -2.46 1.61; H -3.98 -2.55 3.10; H -4.87 -1.30 1.26; H -4.67 -3.69 1.08"}]}], "rates": {"°C": [100, 200, 300, 400], "log10_rate_constant_cm3_per_molecule_and_s": {"ωB97M-V": [-24.7, -22.9, -21.7, -20.8], "PW6B95-D3(BJ)": [-23.3, -21.7, -20.7, -20.0], "PBE0-D3(BJ)": [-23.3, -21.8, -20.8, -20.0], "r²SCAN-D4": [-24.5, -22.7, -21.5, -20.7], "range": [1.4, 1.2, 1.0, 0.8]}, "ωB97M-V_log10_chance_per_collision": [-15.2, -13.4, -12.3, -11.4], "ωB97M-V_limited_at_300_°C_by": "a saddle", "ωB97M-V_tunnelling_factor_at_the_highest_saddle": [1.0, 1.0, 1.0, 1.0]}, "run_times": ["search over shapes, conformers and spins, with the learned potential OrbMol-v2 (25 atoms): 59 s on 16 vCPUs (Intel Xeon).", "ωB97X-D3(BJ) relaxations and vibrations, and single points in four functionals, in PySCF, 2 runs (22 to 25 atoms): 1,654 to 1,721 s each on 8 vCPUs (AMD EPYC).", "search over shapes, conformers and spins, with the learned potential OrbMol-v2, 3 runs (8 to 22 atoms): 12 to 99 s each on 4 vCPUs (AMD EPYC, Intel Xeon).", "ωB97X-D3(BJ) relaxations and vibrations, and single points in four functionals, in PySCF, 2 runs (8 to 11 atoms): 60 to 149 s each on 4 vCPUs (AMD EPYC).", "search for a reaction's path, with the learned potential OrbMol-v2, 2 runs (33 atoms): 1,358 to 2,212 s each on 16 vCPUs (AMD EPYC, Intel Xeon).", "ωB97X-D3(BJ) saddle search and vibrations, and single points in four functionals, in PySCF (33 atoms): 2,976 s on 16 vCPUs (AMD EPYC).", "CCSD(T) in a triple-zeta basis, and MP2 in that and a quadruple-zeta one, in PySCF, 2 runs (22 to 25 atoms): 2,992 to 7,161 s each on 32 vCPUs (Intel Xeon).", "CCSD(T) in a triple-zeta basis, and MP2 in that and a quadruple-zeta one, in PySCF (8 atoms): 59 s on 4 vCPUs (AMD EPYC).", "CCSD(T) in a triple-zeta basis, and MP2 in that and a quadruple-zeta one, in PySCF (11 atoms): 127 s on 8 vCPUs (AMD EPYC)."]}